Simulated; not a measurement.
{"formula": "Zr10CuSn7", "space_group": "P-31m", "property": "plasma frequency and Fermi velocity", "method": {"name": "r²SCAN", "program": "The DFT code and BoltzTraP2 26.3.1", "known_error": "In our tests on 28 metals, its plasma frequencies missed the measured ones by 13% in the median and were mostly too high, most of all in the magnets Fe and FeSn, at 1.7 and 2.6 times the measured."}, "notes": ["BoltzTraP2 interpolated the bands from 500 irreducible k-points. The sums over the Fermi surface are at 300 K, without spin–orbit coupling. The plasma frequency is Drude's, unscreened. All electrons are taken to have one mean free path λ, which isn't calculated. Correlations that make electrons heavier are left out."], "structure": {"cell": {"a": 8.728, "c": 5.919}, "sites": [["Zr", "2c", "1/3", "2/3", 0], ["Zr", "2d", "1/3", "2/3", 0.5], ["Zr", "6k", 0.2709, 0, 0.2381], ["Cu", "1a", 0, 0, 0], ["Sn", "1b", 0, 0, 0.5], ["Sn", "6k", 0.3863, 0, 0.746]], "relaxed_in": "r²SCAN", "starting_structure": "a guess, made by putting other elements into another crystal's structure, and relaxing or resizing it with learned potentials"}, "values": {"plasma_frequency_eV": 2.41, "rms_fermi_velocity_1e5_m_per_s": 2.93, "resistivity_times_mean_free_path_1e-16_ohm_m2": 26.7, "lowest_plasma_frequency_eV": 1.79, "highest_plasma_frequency_eV": 3.32, "resistivity_times_mean_free_path_along_best_axis_1e-16_ohm_m2": 15.5, "resistivity_times_mean_free_path_along_worst_axis_1e-16_ohm_m2": 41.8}, "ground_state": {"method": "r²SCAN", "program": "dft", "energy_above_hull_meV_per_atom": 0, "magnetic_order": "none"}, "notes_on_the_results": {"notes": ["The plasma frequency is 1.79 eV in the ab plane and 3.32 along c, with a root mean square of 2.41. On their own k-mesh, these sums have 0.56 states per eV and atom at the Fermi level.", "The resistivity times λ is 41.8 × 10⁻¹⁶ Ω m² in the ab plane and 15.5 along c, with a harmonic mean of 26.7."]}, "run_times": {"this_property": ["r²SCAN single point with band energies, 7 runs (18 atoms, 175 k-points): from 16 s (bands at 42 k-points) to 78 s (bands at 320 k-points) on 16 vCPUs, summing to 5.0 min.", "BoltzTraP2, band interpolation and Boltzmann transport, 4 runs (18 atoms, 10 bands): from 2 s (42 irreducible k-points) to 3 s (500 irreducible k-points) on 4 vCPUs (Intel Xeon), summing to 10 s.", "Together these used 80 vCPU-minutes."]}}